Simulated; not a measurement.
{"material": "amorphous Si₆₂Y₃₈ oxynitride with 5% N", "family": "silicate, aluminate and oxynitride glasses", "design": {"Al": 0, "Mg": 0, "Sr": 0, "La": 0, "Y": 38, "Sc": 0, "Ta": 0, "Ti": 0, "nitrogen": 5}, "nominal_atomic_percent": {"Si": 22.42, "Y": 13.74, "O": 60.65, "N": 3.19}, "method": "One small cell of this glass, which a learned potential quenched from the melt. r²SCAN in the DFT code relaxed the atoms without spin, in a cell whose volume the potential had set, and HSE06 was run on the result. A gap lies between a cell's highest filled and lowest empty levels at Γ, so tail and defect states count. The formation energy is from the elements' crystals and O₂ and N₂ molecules, with no correction. The quench is many orders of magnitude faster than any real melt's, and the glass has no hydrogen or pores, so a deposited film may be denser or lighter. This composition may crystallise, unmix or lose nitrogen when it is really melted.", "check_against_measurements": "None of these values has been checked against measurements.", "atoms_in_the_cell": {"N": 3, "O": 48, "Si": 18, "Y": 11}, "shows_crystalline_order": false, "formation_energy_ev_per_atom": -3.109, "r2scan_gap_ev": 4.462, "hse06_gap_ev": 5.47, "relaxation": {"converged": true, "steps": 11, "energy_change_ev": -0.11, "largest_force_left_ev_per_angstrom": 0.025}, "structure_from_the_learned_potential": {"cubic_cell_side_angstrom": 10.308, "positions_angstrom": {"N": [[5.503, 5.52, 2.998], [6.441, 8.903, 9.397], [4.606, 7.275, 0.802]], "O": [[8.516, 0.502, 10.161], [3.201, 5.953, 7.056], [3.838, 0.871, 5.429], [3.057, 7.706, 2.993], [7.281, 4.329, 9.374], [9.838, 5.818, 6.412], [1.868, 8.338, 0.777], [5.844, 2.239, 9.761], [6.83, 6.494, 0.745], [9.933, 4.396, 4.135], [10.198, 6.966, 3.969], [1.132, 10.163, 8.426], [3.856, 1.162, 8.086], [7.916, 3.468, 6.81], [2.344, 1.728, 0.808], [6.003, 1.916, 6.573], [2.777, 3.96, 8.863], [9.157, 2.822, 0.681], [0.476, 4.913, 1.565], [0.779, 1.461, 6.191], [6.76, 3.407, 4.384], [3.905, 7.862, 5.443], [8.468, 6.566, 8.535], [0.102, 5.127, 9.041], [0.064, 0.499, 1.651], [2.212, 4.486, 3.689], [5.01, 4.519, 0.538], [0.87, 2.594, 2.84], [8.737, 9.239, 3.431], [5.508, 5.394, 5.562], [9.093, 0.439, 7.633], [0.459, 7.65, 8.233], [8.199, 1.317, 5.15], [6.808, 8.939, 1.66], [2.941, 8.443, 7.803], [6.158, 9.918, 3.945], [4.042, 9.698, 1.527], [0.122, 2.346, 8.618], [0.77, 8.993, 6.059], [3.308, 3.605, 6.199], [7.834, 5.817, 4.748], [2.215, 0.515, 3.291], [7.773, 1.043, 2.265], [9.345, 7.63, 0.64], [5.129, 4.41, 8.136], [7.714, 8.502, 7.005], [5.411, 7.26, 7.57], [5.396, 9.741, 6.947]], "Si": [[6.437, 5.003, 4.279], [8.946, 1.289, 1.183], [7.337, 9.874, 2.875], [3.314, 8.205, 1.433], [3.545, 4.399, 7.553], [6.14, 8.065, 0.499], [9.974, 6.238, 7.98], [0.778, 4.242, 2.994], [5.394, 5.857, 1.385], [1.388, 8.818, 7.513], [9.486, 5.819, 4.796], [1.466, 1.251, 2.087], [0.312, 1.081, 7.661], [7.26, 2.483, 5.657], [3.882, 7.425, 6.979], [6.283, 8.678, 7.744], [4.734, 0.917, 6.778], [5.728, 3.836, 9.576]], "Y": [[2.23, 2.276, 4.935], [7.01, 5.479, 7.206], [0.206, 8.298, 2.261], [8.84, 5.532, 0.354], [9.003, 9.729, 5.584], [1.176, 3.516, 10.091], [3.66, 5.941, 4.36], [8.86, 8.882, 9.21], [4.057, 9.563, 3.95], [4.188, 0.811, 10.109], [8.156, 2.257, 8.79]]}}, "structure_relaxed_by_dft": {"cubic_cell_side_angstrom": 10.308, "positions_angstrom": {"N": [[5.514, 5.548, 3.001], [6.501, 8.866, 9.358], [4.63, 7.297, 0.794]], "O": [[8.499, 0.509, 10.158], [3.192, 5.914, 7.113], [3.808, 0.847, 5.445], [3.101, 7.694, 2.966], [7.294, 4.341, 9.365], [9.848, 5.836, 6.405], [1.872, 8.365, 0.794], [5.849, 2.262, 9.779], [6.861, 6.494, 0.747], [9.874, 4.376, 4.131], [10.192, 6.936, 3.954], [1.147, 10.178, 8.407], [3.912, 1.124, 8.101], [7.9, 3.475, 6.796], [2.29, 1.767, 0.836], [5.99, 1.925, 6.526], [2.816, 3.866, 8.885], [9.13, 2.835, 0.678], [0.472, 4.898, 1.581], [0.762, 1.496, 6.214], [6.784, 3.419, 4.356], [3.871, 7.822, 5.453], [8.495, 6.557, 8.555], [0.164, 5.159, 9.027], [0.037, 0.506, 1.644], [2.163, 4.481, 3.729], [5.018, 4.544, 0.534], [0.84, 2.579, 2.879], [8.733, 9.246, 3.421], [5.491, 5.359, 5.565], [9.094, 0.426, 7.628], [0.432, 7.683, 8.197], [8.206, 1.321, 5.148], [6.837, 8.947, 1.635], [2.935, 8.424, 7.805], [6.149, 9.915, 3.924], [4.051, 9.725, 1.501], [0.102, 2.33, 8.657], [0.804, 9.02, 6.032], [3.327, 3.565, 6.214], [7.821, 5.827, 4.789], [2.178, 0.477, 3.29], [7.755, 1.057, 2.27], [9.369, 7.651, 0.663], [5.144, 4.39, 8.135], [7.728, 8.479, 6.984], [5.398, 7.256, 7.562], [5.436, 9.733, 6.894]], "Si": [[6.431, 5.005, 4.289], [8.916, 1.305, 1.184], [7.337, 9.882, 2.865], [3.329, 8.235, 1.415], [3.557, 4.354, 7.568], [6.17, 8.069, 0.477], [9.988, 6.254, 7.966], [0.741, 4.221, 3.015], [5.423, 5.882, 1.379], [1.397, 8.837, 7.49], [9.472, 5.808, 4.793], [1.426, 1.251, 2.112], [0.298, 1.083, 7.671], [7.266, 2.489, 5.628], [3.863, 7.388, 6.992], [6.294, 8.659, 7.714], [4.751, 0.903, 6.764], [5.749, 3.854, 9.586]], "Y": [[2.208, 2.269, 4.955], [7.0, 5.461, 7.223], [0.231, 8.318, 2.289], [8.877, 5.574, 0.35], [8.995, 9.717, 5.572], [1.167, 3.522, 10.094], [3.642, 5.937, 4.339], [8.868, 8.898, 9.203], [4.056, 9.548, 3.963], [4.128, 0.909, 10.158], [8.138, 2.242, 8.796]]}}, "run_times": ["a learned potential's quench at 7 K/ps in LAMMPS, 4 melts to a run, 4 runs (401 atoms): 4,092 to 4,122 s each on 4 vCPUs (AMD EPYC).", "a learned potential's quench of 6 small cells in LAMMPS (80 atoms): 240 s on 4 vCPUs (AMD EPYC).", "r²SCAN relaxation, 6 runs (78 to 80 atoms): 22 to 89 s each on 16 vCPUs (AMD EPYC, Intel Xeon).", "r²SCAN single point, 6 runs (78 to 80 atoms): 8 to 14 s each on 16 vCPUs (AMD EPYC).", "HSE06 single point, 6 runs (78 to 80 atoms): 36 to 110 s each on 16 vCPUs (AMD EPYC, Intel Xeon)."]}